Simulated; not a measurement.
{"formula": "SbTeAt", "space_group": "C2/m", "property": "orbital make-up of the electronic states", "method": {"name": "r²SCAN+rVV10, with Löwdin's projections of the states", "program": "our DFT code", "known_error": "In our tests on 61 crystals, our DFT code and VASP agreed within 0.05 eV on a centre and 1 point on a share nine times in ten, but another choice of orbitals often changes a share by 10 to 60% of itself, and typically moves a centre by 0.1 eV, or by 0.3 for an early metal's d and 0.7 for a metal's p."}, "notes": ["Our DFT code projects the states on free atoms' orbitals, made orthogonal by Löwdin's method, and our own script averages over energy, so counts and shares are approximate.", "A shell's centre is the mean energy of the middle 80% of its filled states, over all its element's atoms, and its marks are the means around their 10% and 90% points. Its count includes its share of the bonds, so a formally empty shell has one too.", "Energies are from the valence-band top, and states are counted down to −17 eV. A shell may have gaps between its marks, so its centre is a mean and needn't be a level. Weight in a distant band can pull a mark far out, and the centre too.", "The shares of the highest filled and the lowest empty state are means over any states that are degenerate with them. Those within 0.3 eV can differ, since a flatter band nearby can outweigh that state.", "The rest of the states lies in shells that aren't named, such as most elements' outer s, or in no orbital, as between the atoms.", "These states are calculated without spin–orbit coupling, which would split At 6p, Sb 5p and Te 5p, and could mix or swap the make-up of the band edges.", "The remaining notes are on the crystal's structure and ground state.", "Nearly all the compounds of At from which the hull is built are copies of like elements' compounds, so a missing competing phase is likelier than usual.", "Spin–orbit coupling, left out unless a result names it, is strong in At. In our r²SCAN tests it raised four astatides' formation energies by 0.2 eV per At atom, lowered KAtF₄'s by as much, and narrowed the astatides' gaps by up to 0.9 eV.", "The ground state's two gaps alone don't show whether spin–orbit coupling has inverted the bands.", "Without spin–orbit coupling, a narrow gap in r²SCAN+rVV10 of a compound of Sb, Te, Hg or Tl can be too wide as well as too narrow.", "With spin–orbit coupling a gap in r²SCAN+rVV10 is usually too narrow, unless the bands are inverted, so it needn't be nearer the real one than the gap without."], "values": {"filled_shells": {"Sb 5s": {"electrons_per_atom": 1.9, "centre_eV": -8.53, "lower_mark_eV": -11.9, "upper_mark_eV": -2.3}, "Sb 5p": {"electrons_per_atom": 2.7, "centre_eV": -3.29, "lower_mark_eV": null, "upper_mark_eV": -1.3}, "Te 5s": {"electrons_per_atom": 1.9, "centre_eV": -10.81, "lower_mark_eV": -12.5, "upper_mark_eV": -6.3}, "Te 5p": {"electrons_per_atom": 4.1, "centre_eV": -2.38, "lower_mark_eV": -5.7, "upper_mark_eV": -0.6}, "At 6p": {"electrons_per_atom": 5.2, "centre_eV": -1.72, "lower_mark_eV": -3.8, "upper_mark_eV": -0.6}}, "shares_within_0.3_eV_of_the_valence_band_top_percent": {"At 6p": 42, "Te 5p": 40, "Sb 5s": 9, "Sb 5p": 8, "the rest": 2}, "shares_within_0.3_eV_of_the_conduction_band_bottom_percent": {"Sb 5p": 50, "Te 5p": 24, "At 6p": 14, "Sb 5s": 3, "Te 5s": 2, "the rest": 7}, "shares_of_the_highest_filled_state_percent": {"At 6p": 44, "Te 5p": 39, "Sb 5s": 10, "Sb 5p": 7, "the rest": 1}, "shares_of_the_lowest_empty_state_percent": {"Sb 5p": 49, "Te 5p": 27, "At 6p": 12, "Sb 5s": 4, "Te 5s": 1, "the rest": 7}}, "structure": {"cell": {"a": 14.016, "b": 4.291, "c": 9.506, "beta": 129.27}, "sites": [["Sb", "4i", 0.1331, 0, 0.258], ["Te", "4i", 0.1768, 0, 0.5931], ["At", "4i", 0.4153, 0, 0.1334]], "relaxed_in": "r²SCAN+rVV10", "starting_structure": "a guess, made by putting other elements into another crystal's structure, with its cell estimated from like compounds, by learned potentials and a fit to DFT's volumes"}, "ground_state": {"method": "r²SCAN+rVV10", "program": "our DFT code", "energy_above_hull_meV_per_atom": 0, "magnetic_order": "none"}, "notes_on_the_results": {"notes": ["Part of Sb 5p lies far down, among the s bands, which pull its lower mark down to −8.3 eV, so that isn't given as a value."]}, "run_times": {"this_property": ["Our DFT code, r²SCAN+rVV10 single point with density of states (6 atoms, 8×8×8 k-mesh, 14×14×14 k-mesh for the density of states): 65 s on 16 vCPUs (Intel Xeon)."]}}